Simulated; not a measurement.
{"formula": "Pb2Bi2Se2S3", "space_group": "P-3m1", "property": "band gap", "method": {"name": "HSE06, without phonons or spin–orbit coupling, but for the values that name the coupling", "program": "dft", "known_error": "In our tests on 56 compounds of Tl, Pb or Bi, HSE06 without spin–orbit coupling missed the measured gap by 0.5 eV on average, and was usually too wide."}, "notes": ["The change that spin–orbit coupling makes to the gap is from HSE06 made self-consistent with it.", "The gap with the coupling is the one to compare with measurement.", "In our tests on 16 gaps under 4 eV, HSE06 with the coupling was 0.2 eV narrower than measured on average, and it can be 1 eV narrower in an ionic crystal.", "The remaining notes are on the crystal's structure and ground state.", "The ground state's two gaps alone don't show whether spin–orbit coupling has inverted the bands."], "caution": "Some of these results are doubtful; see the notes after them.", "values": {"band_gap_eV": 0.89, "gap_type": "direct", "valence_top_at": "Γ", "conduction_bottom_at": "Γ", "least_direct_gap_eV": 0.89, "band_gap_with_spin_orbit_eV": 0.29, "least_direct_gap_with_spin_orbit_eV": 0.29}, "structure": {"cell": {"a": 4.138, "c": 16.522}, "sites": [["Pb", "2d", "1/3", "2/3", 0.1061], ["Bi", "2c", 0, 0, 0.3208], ["Se", "2d", "1/3", "2/3", 0.4144], ["S", "1a", 0, 0, 0], ["S", "2d", "1/3", "2/3", 0.789]], "relaxed_in": "r²SCAN+rVV10", "starting_structure": "a guess, made by putting other elements into another crystal's structure, and relaxing or resizing it with learned potentials"}, "ground_state": {"method": "r²SCAN+rVV10", "program": "dft", "energy_above_hull_meV_per_atom": 4, "band_gap_eV": 0.67, "band_gap_with_spin_orbit_eV": 0.13, "magnetic_order": "none"}, "notes_on_the_results": {"notes": ["In so narrow a gap the coupling may have inverted the bands, which this calculation doesn't check."]}, "run_times": {"this_property": ["HSE06 single point with band energies, 3 runs (9 atoms): from 18 s (72 k-points, bands at 2 k-points) to 40 s (98 k-points, bands at 3 k-points) on 16 vCPUs, summing to 85 s.", "HSE06+SOC single point (9 atoms, 72 k-points): 3.5 min on 16 vCPUs (Intel Xeon).", "HSE06+SOC single point with band energies, 2 runs (9 atoms, 72 k-points, bands at 4 k-points): 1.7 min each on 32 vCPUs (AMD EPYC).", "Together these used 3.2 vCPU-hours."]}}